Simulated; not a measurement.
{"formula": "Ba5Ir2O9", "space_group": "P321", "property": "effective masses", "method": {"name": "r²SCAN without spin–orbit coupling or phonons, as the bare bands' conductivity masses, averaged over each edge's carriers at 300 K", "program": "The DFT code and BoltzTraP2 26.3.1"}, "notes": ["A carrier's mass is the harmonic mean over directions.", "The distance to the next band is the least at one k-point, among the states within 0.1 eV of the edge.", "Spin–orbit coupling on its heavy atoms can change the masses markedly.", "Values are capped at 50 mₑ. A heavier mass is only rough, and the interpolation's noise can make it far too light."], "caution": "Some of these results are doubtful; see the notes after them.", "values": {"electron_mass_mₑ": 6.0, "electron_masses_by_direction_mₑ": {"in the ab plane": "over 50", "along c": 2.0}, "electron_density_of_states_mass_mₑ": 8.3, "effective_density_of_conduction_states_at_300_K_per_cm3": 6e+20, "conduction_bottom_at": "A", "distance_to_the_next_conduction_band_eV": 0.09, "hole_mass_mₑ": 7.4, "hole_masses_by_direction_mₑ": {"in the ab plane": 6.1, "along c": 12}, "hole_density_of_states_mass_mₑ": 8.9, "effective_density_of_valence_states_at_300_K_per_cm3": 6.6e+20, "valence_top_at": "M", "distance_to_the_next_valence_band_eV": 0.0}, "structure": {"cell": {"a": 10.173, "c": 8.882}, "sites": [["Ba", "1a", 0, 0, 0], ["Ba", "2d", "1/3", "2/3", 0.2463], ["Ba", "3e", 0.6342, 0, 0], ["Ba", "3f", 0.6717, 0, 0.5], ["Ba", "6g", 0.0335, 0.3371, 0.7351], ["Ir", "2c", 0, 0, 0.3598], ["Ir", "2d", "1/3", "2/3", 0.6052], ["Ir", "2d", "1/3", "2/3", 0.8854], ["O", "3f", 0.1596, 0, 0.5], ["O", "6g", 0.0076, 0.8402, 0.2272], ["O", "6g", 0.1604, 0.6503, 0.7455], ["O", "6g", 0.1802, 0.4966, 0.0182], ["O", "6g", 0.1816, 0.5028, 0.4724]], "relaxed_in": "r²SCAN", "starting_structure": "a guess, made by putting other elements into another crystal's structure, and relaxing or resizing it with learned potentials"}, "ground_state": {"method": "r²SCAN", "program": "dft", "energy_above_hull_meV_per_atom": 0, "magnetic_order": "none"}, "notes_on_the_results": {"notes": ["Electrons, whose edge lies at A: 500 mₑ in the ab plane and 2.03 along c, with a harmonic mean of 6.05. Their density-of-states mass, with all bands and valleys, is 8.26 mₑ. At the edge's own wavevector, the next band lies 0.13 eV higher. Among the states within 0.1 eV of the edge, that vertical distance falls to about 0.09 eV.", "The gap of these bands, 0.45 eV, is well under HSE06's with spin–orbit coupling, 1.54, so their edges may be other states than the real ones, or have other shapes.", "The remaining notes are on the crystal's structure and ground state.", "The ground state's band edges weren't searched for again with spin–orbit coupling, so its gap with that may be too wide.", "In r²SCAN, a gap as narrow as this crystal's is often half the real one, or less."], "on_the_method": {"known_error": "We have no test on bands as narrow as its electrons' and holes', whose masses depend strongly on the functional, and whose real carriers often hop as small polarons."}}, "run_times": {"this_property": ["r²SCAN single point with band energies, 4 runs (48 atoms, 36 k-points): from 34 s (bands at 14 k-points) to 5.0 min (bands at 320 k-points) on 16 vCPUs (AMD EPYC), summing to 12 min.", "BoltzTraP2, band interpolation and Boltzmann transport (48 atoms, 15 bands, 80 irreducible k-points): 5 s on 4 vCPUs (AMD EPYC).", "Together these used 3.2 vCPU-hours."]}}